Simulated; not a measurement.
{"property": "segregation of a dopant, solute or vacancy to a planar fault", "host": "InN", "host_structure": "wurtzite", "fault": "I2 stacking fault on (0 0 0 1)", "guest": "Ca on a site of In, at a charge of −1", "series": ["Guests on sites of In at the I2 stacking fault on (0 0 0 1) in wurtzite InN"], "definition": "A segregation energy is that of the cell with the guest at a site, less that with it at the reference, 11.1 Å from the fault's middle. A negative one means that the fault binds the guest. The cell has a uniform background of opposite charge, and no free carriers. The record is for this charge alone, which needn't be the stable one. The fault is polar: in r²SCAN an electron's potential energy steps by −0.19 eV across it, as the height rises towards the cation face. So a negative guest lies 0.190 eV higher anywhere below the fault, until free carriers screen the step. Its energies are shifted to count from the crystal on the other side, with the repeated cell's own field taken out. Every method takes r²SCAN's step, so they agree more than they otherwise would.", "method": "r²SCAN, with plane waves and PAW, in a fixed periodic cell of 192 sites, in which the faults lie 23 Å apart and the guest 12.3 Å from its images. The learned potential PET-MAD, which knows no charge, relaxed 24 starts, with the guest or its neighbours pushed off each site. r²SCAN relaxed every atom, from each ideal site, shaken and without symmetry. The plane waves faded out smoothly about a cutoff of 510 eV, with Gaussian smearing of 0.01 eV, and energies are taken to zero width. The k-mesh was 2×2×1, shifted off Γ. The DFT code's search for lower electronic states ran on each final structure, and included magnetic ones. HSE06 and PBEsol repeated the main sites as single points on r²SCAN's structures, at 480 and 480 eV. The structures were scaled by 0.998 for PBEsol, which brings the pure host to that functional's own volume. There is no spin–orbit coupling, and no vibration or temperature. Neighbours are listed out to 2.64 Å, or to 1.22 times the nearest one's distance if that is more.", "known_errors": "No segregation energy has been checked against a measurement. Wider or longer cells moved ten guests' energies by 0.003 eV (3%) on average, and at most by 0.019. A search with about three times the starts, and harder shakes, changed one of 32 cases drawn at random by over 0.01 eV: an interstitial H, by 0.08. None of those guests had a lone pair.", "segregation_energy_on_the_site_nearest_the_fault's_middle_eV": {"r2SCAN": 0.128, "HSE06": 0.121, "PBEsol": 0.13}, "agreement": "The methods agree on the sign. They span 0.009, or 7% of their mean size.", "lowest_site_near_the_fault": {"height_ang": 3.22, "segregation_energy_eV": {"r2SCAN": 0.057, "HSE06": 0.049, "PBEsol": 0.058}}, "sites": [{"height_ang": 0.35, "segregation_energy_eV": {"r2SCAN": 0.128, "HSE06": 0.121, "PBEsol": 0.13}, "r2SCAN": {"without_the_guest": {"stacking": "cubic", "neighbours_ang": "3 N at 2.166, 1 N at 2.174", "bader_charge_e": 1.54}, "neighbours_ang": "3 N at 2.299, 1 N at 2.320", "move_off_the_site_ang": 0.02, "bader_charge_e": 1.47, "gap_on_a_mesh_that_misses_the_band_edges_eV": 1.1}}, {"height_ang": -2.53, "segregation_energy_eV": {"r2SCAN": 0.18, "HSE06": 0.182, "PBEsol": 0.18}, "r2SCAN": {"without_the_guest": {"stacking": "cubic", "neighbours_ang": "3 N at 2.164, 1 N at 2.174", "bader_charge_e": 1.55}, "neighbours_ang": "3 N at 2.300, 1 N at 2.323", "move_off_the_site_ang": 0.03, "bader_charge_e": 1.47, "gap_on_a_mesh_that_misses_the_band_edges_eV": 1.04}}, {"height_ang": 3.22, "segregation_energy_eV": {"r2SCAN": 0.057, "HSE06": 0.049, "PBEsol": 0.058}, "r2SCAN": {"without_the_guest": {"stacking": "hexagonal", "neighbours_ang": "4 N at 2.165", "bader_charge_e": 1.54}, "neighbours_ang": "3 N at 2.298, 1 N at 2.312", "move_off_the_site_ang": 0.01, "bader_charge_e": 1.47, "gap_on_a_mesh_that_misses_the_band_edges_eV": 1.16}}, {"height_ang": -5.39, "segregation_energy_eV": {"r2SCAN": 0.206}, "r2SCAN": {"without_the_guest": {"stacking": "hexagonal", "neighbours_ang": "3 N at 2.163, 1 N at 2.168", "bader_charge_e": 1.55}, "neighbours_ang": "3 N at 2.298, 1 N at 2.315", "move_off_the_site_ang": 0.03, "bader_charge_e": 1.47, "gap_on_a_mesh_that_misses_the_band_edges_eV": 1.02}}, {"height_ang": 8.95, "segregation_energy_eV": {"r2SCAN": -0.002}, "r2SCAN": {"without_the_guest": {"stacking": "hexagonal", "neighbours_ang": "3 N at 2.163, 1 N at 2.168", "bader_charge_e": 1.55}, "neighbours_ang": "3 N at 2.299, 1 N at 2.320", "move_off_the_site_ang": 0.02, "bader_charge_e": 1.47, "gap_on_a_mesh_that_misses_the_band_edges_eV": 1.09}}, {"height_ang": -11.12, "role": "the reference", "stands_at_eV": 0.19, "r2SCAN": {"without_the_guest": {"stacking": "hexagonal", "neighbours_ang": "3 N at 2.163, 1 N at 2.168", "bader_charge_e": 1.55}, "neighbours_ang": "3 N at 2.299, 1 N at 2.320", "move_off_the_site_ang": 0.02, "bader_charge_e": 1.47, "gap_on_a_mesh_that_misses_the_band_edges_eV": 1.05}}], "clean_fault_r2SCAN": {"energy_mJ_per_m2": 83.4, "expansion_along_the_normal_ang": 0.038, "volume_for_each_site_ang3": 15.62}, "perfect_crystal_r2SCAN": {"space_group": "P6_3mc (186)", "unstrained_cell_to_which_the_indices_refer": {"a_ang": 3.548, "b_ang": 3.548, "c_ang": 5.722, "alpha": 90.0, "beta": 90.0, "gamma": 120.0}, "bulk_modulus_at_fixed_shape_and_sites_GPa": 140, "unstrained_gap_eV": 0.08}, "structures_r2SCAN": {"about": "The atoms are those nearest the guest, in Å from it, with z along the fault's normal.", "cell_ang": [[10.643, -6.145, 0.0], [0.0, 12.289, 0.0], [-1.774, -1.024, 22.926]], "at_a_height_of_0.35_ang": ["Ca 0.000 0.000 0.000", "N -1.879 -1.085 -0.760", "N 1.879 -1.085 -0.760", "N 0.000 2.170 -0.760", "N -0.001 -0.003 2.320", "In -1.775 1.022 2.878", "In 1.773 1.022 2.878", "In -0.001 -2.051 2.878", "In -1.792 -1.034 -2.888", "In 1.794 -1.034 -2.888", "In 0.001 2.071 -2.888", "In 1.766 3.089 -0.026", "In 3.559 -0.016 -0.026", "In -1.792 -3.075 -0.026", "In 1.793 -3.075 -0.026", "In -3.559 -0.015 -0.026", "In -1.767 3.089 -0.026"], "at_the_reference": ["Ca 0.000 0.000 0.000", "N 1.892 1.092 -0.714", "N 0.000 -2.185 -0.715", "N -1.892 1.092 -0.715", "N 0.001 0.002 2.320", "In 1.794 1.036 -2.835", "In -0.002 -2.074 -2.836", "In -1.797 1.036 -2.836", "N -0.002 -0.001 -3.514", "In 0.001 -2.042 2.893", "In -1.769 1.024 2.893", "In 1.771 1.024 2.893", "In 1.796 3.077 0.013", "In 3.563 0.017 0.013", "In -1.767 -3.094 0.013", "In 1.768 -3.094 0.013", "In -3.562 0.017 0.013", "In -1.795 3.077 0.013"]}, "run_times": ["r²SCAN relaxation of the perfect crystal, in the DFT code (4 atoms): 14 s on 8 vCPUs (AMD EPYC).", "r²SCAN relaxation of a fault, with single points of it and of the perfect crystal, in the DFT code, 2 runs (16 to 36 atoms): 78 to 188 s each on 16 vCPUs (AMD EPYC).", "a search of a guest's sites and forms on the learned potential PET-MAD (192 atoms): 112 s on 16 vCPUs (AMD EPYC).", "r²SCAN runs of the wide cell without a guest, in the DFT code, 2 runs (192 atoms): 46 to 160 s each on 16 vCPUs (AMD EPYC, Intel Xeon).", "r²SCAN relaxation and single point of a guest at one site, in the DFT code, 6 runs (192 atoms): 319 to 624 s each on 16 vCPUs (AMD EPYC, Intel Xeon, Intel Xeon 6975P-C).", "HSE06 single points on r²SCAN's structures, in the DFT code (192 atoms): 95 s on one H100.", "PBEsol search for the perfect crystal's volume, in the DFT code (4 atoms): 5 s on 8 vCPUs (AMD EPYC).", "PBEsol single points on r²SCAN's structures, in the DFT code, 4 runs (192 atoms): 276 to 645 s each on 16 vCPUs (AMD EPYC, Intel Xeon, Intel Xeon 6975P-C)."]}